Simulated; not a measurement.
{"formula": "Ra2SrSc2O6", "space_group": "I4/mmm", "property": "Bader charges", "method": {"name": "r²SCAN, with Bader's analysis of the density", "program": "our DFT code", "known_error": "In our tests on over 100 crystals, our DFT code's and VASP's mean charges of an element differed by 0.01 e in the median, and by about 0.3 e at most, in perchlorates, where our DFT code's match a calculation with all the electrons."}, "notes": ["A Bader charge is not an oxidation state: in a salt it's usually smaller, and in an alloy it also counts how the atoms share the space.", "Our own script averages the atoms' charges, and gives any maximum of the density on a bond between two like atoms of a non-metal or metalloid to those atoms.", "The values leave out spin–orbit coupling.", "The remaining notes are on the crystal's structure and ground state.", "Nearly all the compounds of Ra from which the hull is built are copies of like elements' compounds, so a missing competing phase is likelier than usual.", "The gap in r²SCAN is typically 20 to 30% too narrow, by our tests."], "values": {"mean_charges_e": {"Ra": 1.56, "Sr": 1.59, "Sc": 1.99, "O": -1.45}, "mean_basin_volumes_Å3": {"Ra": 27.1, "Sr": 16.3, "Sc": 9.4, "O": 15.5}}, "structure": {"cell": {"a": 4.144, "c": 21.255}, "sites": [["Ra", "4e", 0, 0, 0.1793], ["Sr", "2a", 0, 0, 0], ["Sc", "4e", 0, 0, 0.4057], ["O", "4e", 0, 0, 0.3125], ["O", "8g", 0, 0.5, 0.0771]], "relaxed_in": "r²SCAN", "starting_structure": "a guess, made by putting other elements into another crystal's structure, with its cell estimated from like compounds, by learned potentials and a fit to DFT's volumes"}, "ground_state": {"method": "r²SCAN", "program": "our DFT code", "energy_above_hull_meV_per_atom": 0, "magnetic_order": "none"}, "run_times": {"this_property": ["Our DFT code, r²SCAN single point with Bader charges (11 atoms, 243 k-points): 25 s on 4 vCPUs (Intel Xeon)."]}}